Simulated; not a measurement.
{"property": "how strain changes a point defect's energies", "host": "monoclinic ZrO2", "formula": "ZrO2", "defect": "Ta on a site of Zr", "symbol": "Ta_Zr", "method": "Plane-wave PAW DFT, in a supercell of 144 sites with one k-point away from Γ, Gaussian smearing of 0.01 eV and no symmetry, at 0 K and without vibrations, dispersion or spin–orbit coupling. Each charge starts from its own lowest site, structure and spin, which a search of many sites, rebonded shapes and random moves had found in r²SCAN and HSE06, without strain and with an older build. HSE06 relaxed the atoms to 0.005 eV/Å without strain, and to 0.01 at each strain of the series. DD-r²SCAN and r²SCAN each moved the atoms again, without strain. Each method has its own lattice and elastic constants, and its cutoff's middle is 510 eV in HSE06, 570 eV in DD-r²SCAN and 570 eV in r²SCAN. DD-r²SCAN is a dielectric-dependent global hybrid on r²SCAN, whose 20.6% of exact exchange is the inverse of r²SCAN's optical permittivity. Each relaxed cell was searched for lower electronic states, with an open shell's net spin held. A strained one starts from the unstrained structure and magnetic order, so another form may come lower under strain. Dipoles come from the stress less the perfect supercell's, averaged over the defect's own symmetry. Charged formation energies have Kumagai and Oba's correction, with r²SCAN's static permittivity and its slope in the strain. Their dipoles take the band edge's own slope, in place of the program's estimated offset.", "known_error": "Against measurements, and as a share of their mean size, HSE06 missed the volumes of 12 dopants in Si, Ge, GaAs and diamond by 20% on average, the pressure shifts of 16 levels in Si, Ge, GaAs and InP by 19%, and the traceless dipoles of 6 defects in Si and diamond by 26%, with every clear sign right. Most of those levels' shifts are largely the band's own. No other host was checked, and so no oxide or nitride.", "definitions": "Strain and stress are positive in tension. The conventional cell's a lies along x and its b in the plane of x and y, and tensors are listed as xx, yy, zz, yz, xz and xy. The elastic dipole is minus the formation energy's slope in the strain, with the atoms' chemical potentials fixed. The relaxation volume is that energy's slope in the pressure, where 1 Å³ is 6.24 meV/GPa. It's the crystal's change of volume at a fixed number of sites. An atom's listed neighbours are only its nearest, and may leave out bonds that are over about a tenth longer. A charged defect's values depend on where its electrons go, and have the Fermi level tied to the valence band's top unless they name the conduction band. Where a strain splits either edge, dipoles and slopes take its mean, while the series takes the highest valence state and the lowest conduction one. Under biaxial strain the crystal is a film on the named plane with a free face, and under uniaxial stress a bar along the named direction with free sides, both by linear elasticity. The values hold only for the printed form and its copies under the host's symmetry. Any form on an unlike site or along an unlike bond wasn't strained, though it can lie close in energy and have slopes of the other sign.", "notes": ["All the methods share a supercell and k-point that needn't have the host's symmetry. Where an unpaired electron has nearly equal orbitals to choose from, that can pick one or turn the dipole."], "host_crystal": {"space_group": "P2_1/c", "a_b_c_Å": {"HSE06": [5.15, 5.197, 5.323], "DD-r²SCAN": [5.135, 5.199, 5.305], "r²SCAN": [5.153, 5.225, 5.33]}, "β_in_HSE06_degrees": 99.6, "volume_per_atom_Å3": {"HSE06": 11.71, "DD-r²SCAN": 11.65, "r²SCAN": 11.8}, "bulk_modulus_GPa": {"HSE06": 203, "DD-r²SCAN": 185, "r²SCAN": 176}, "elastic_constants_in_HSE06_GPa": {"C11": 344, "C12": 177, "C13": 107, "C15": 45, "C22": 393, "C23": 170, "C25": -6, "C33": 293, "C35": 1, "C44": 87, "C46": -10, "C55": 92, "C66": 130}, "band_gap_eV": {"HSE06": 5.3, "DD-r²SCAN": 6.02, "r²SCAN": 4.15}, "gap_under_pressure_meV_per_GPa": {"HSE06": -3.6, "DD-r²SCAN": 1.9, "r²SCAN": 0.8}, "dipole_to_add_per_unit_charge_for_the_conduction_band_in_HSE06_eV": [0.1, 3.7, -3.5, 0.0, -2.1, 0.0]}, "states": [{"charge": 1, "net_spin_μB": 0, "structure_in_HSE06": {"point_group_within_0.1_Å": "1", "in_words": "One Ta has 7 O at 1.93 to 2.22 Å, and lies on a site of Zr, which in the perfect crystal has 7 neighbours at a mean 2.15 Å.", "nearest_atoms_Å": ["Ta 0.00 0.00 0.00", "O -1.16 -1.39 0.69", "O -1.61 1.10 -0.28", "O 0.63 1.43 1.33", "O 1.51 -1.05 -0.92", "O -0.72 -0.62 -1.83", "O 1.10 -1.00 1.61", "O 1.07 1.52 -1.21"]}, "Bader_charges_and_volumes_in_HSE06": "Ta +3.11 e and 9.0 Å³; the perfect host's O -1.36 e and 12.7 Å³; the perfect host's Zr +2.73 e and 9.8 Å³", "elastic_dipole_eV": {"HSE06": [-8.1, -5.2, -2.1, -0.2, 0.1, -1.0], "DD-r²SCAN": [-9.0, -5.7, -3.5, -0.2, 0.2, -1.1], "r²SCAN": [-8.3, -5.3, -3.2, -0.2, 0.1, -1.0]}, "relaxation_volume_Å3": {"HSE06": -3.9, "DD-r²SCAN": -5.1, "r²SCAN": -5.0}, "relaxation_volume_with_the_Fermi_level_at_the_conduction_band_Å3": {"HSE06": -4.4, "DD-r²SCAN": -4.8, "r²SCAN": -4.8}, "slopes_of_the_formation_energy": {"meV_per_%_of_biaxial_strain": {"(0 0 1)": {"HSE06": 113, "DD-r²SCAN": 111, "r²SCAN": 105}}, "meV_per_%_of_strain_under_uniaxial_stress": {"[1 0 0]": {"HSE06": 57, "DD-r²SCAN": 65, "r²SCAN": 60}}}}, {"charge": 0, "net_spin_μB": 1, "structure_in_HSE06": {"point_group_within_0.04_Å": "1", "in_words": "One Ta has 7 O at 2.01 to 2.22 Å, and lies on a site of Zr, which in the perfect crystal has 7 neighbours at a mean 2.15 Å. The largest moments, in μB, are 0.66 on Ta.", "nearest_atoms_Å": ["Ta 0.00 0.00 0.00", "O -1.19 -1.44 0.75", "O -1.67 1.15 -0.28", "O -0.73 -0.63 -1.83", "O 0.58 1.49 1.42", "O 1.55 -1.09 -0.96", "O 1.06 1.54 -1.20", "O 1.10 -1.02 1.64"]}, "Bader_charges_and_volumes_in_HSE06": "Ta +2.70 e and 10.4 Å³", "elastic_dipole_eV": {"HSE06": [-3.9, -4.1, -2.1, -0.1, -1.5, -1.8], "DD-r²SCAN": [-3.8, -4.3, -1.6, -0.1, -1.6, -1.7], "r²SCAN": [-4.3, -4.8, -2.2, -0.1, -1.9, -1.9]}, "relaxation_volume_Å3": {"HSE06": -2.2, "DD-r²SCAN": -1.8, "r²SCAN": -2.4}, "slopes_of_the_formation_energy": {"meV_per_%_of_biaxial_strain": {"(0 0 1)": {"HSE06": 54, "DD-r²SCAN": 59, "r²SCAN": 62}}, "meV_per_%_of_strain_under_uniaxial_stress": {"[1 0 0]": {"HSE06": 12, "DD-r²SCAN": 9, "r²SCAN": 11}}}}], "levels": [{"transition": "(+1/0)", "above_the_valence_band_eV": {"HSE06": 4.62, "DD-r²SCAN": 4.99, "r²SCAN": 3.88}, "growth_of_its_distance_from_the_valence_band_meV_per_GPa": {"HSE06": 10, "DD-r²SCAN": 21, "r²SCAN": 16}, "growth_of_its_distance_from_the_conduction_band_meV_per_GPa": {"HSE06": -14, "DD-r²SCAN": -19, "r²SCAN": -16}}], "agreement_of_the_methods": "Each of the defect's volumes and slopes has 3 methods. Of the 9 that aren't close to zero, they agree on every sign, and their range is a median 23% of the largest size. They agree on the order of the charges' volumes.", "series_in_HSE06": {"hydrostatic_pressure": {"volume_change_%": [-1.5, 0.0, 1.5], "pressure_GPa": [2.91, 0.0, -3.05], "band_gap_eV": [5.294, 5.296, 5.311], "charge_+1": {"change_in_formation_energy_meV": [-81, 0, 64], "the_same_at_the_conduction_band_meV": [-83, 0, 79], "mean_distance_from_Ta_to_its_5_nearest_O_Å": [2.014, 2.015, 2.016]}, "charge_0": {"change_in_formation_energy_meV": [-39, 0, 44], "mean_distance_from_Ta_to_its_7_nearest_O_Å": [2.11, 2.119, 2.129]}, "(+1/0)_above_the_valence_band_eV": [4.659, 4.617, 4.597]}, "biaxial_strain_on_(0 0 1)": {"strain_%": [-2.0, -1.0, 0.0, 1.0, 2.0], "stress_GPa": [-8.19, -4.09, 0.0, 3.97, 7.74], "volume_change_per_unit_strain": 1.05, "band_gap_eV": [5.553, 5.396, 5.296, 5.226, 5.17], "rise_of_the_valence_top_beyond_its_mean_slope_meV": [-42, -12, 0, -10, -36], "charge_+1": {"change_in_formation_energy_meV": [-270, -126, 0, 101, 180], "the_same_at_the_conduction_band_meV": [-13, -26, 0, 31, 54], "mean_distance_from_Ta_to_its_5_nearest_O_Å": [1.999, 2.007, 2.015, 2.021, 2.027]}, "charge_0": {"change_in_formation_energy_meV": [-119, -58, 0, 49, 88], "mean_distance_from_Ta_to_its_7_nearest_O_Å": [2.105, 2.112, 2.119, 2.127, 2.135]}, "(+1/0)_above_the_valence_band_eV": [4.767, 4.684, 4.617, 4.564, 4.524]}, "uniaxial_stress_along_[1 0 0]": {"strain_%": [-1.0, 0.0, 1.0], "stress_GPa": [-2.3, 0.0, 2.43], "volume_change_per_unit_strain": 0.47, "band_gap_eV": [5.296, 5.296, 5.285], "charge_+1": {"change_in_formation_energy_meV": [-57, 0, 56], "the_same_at_the_conduction_band_meV": [-57, 0, 45], "mean_distance_from_Ta_to_its_5_nearest_O_Å": [2.014, 2.015, 2.016]}, "charge_0": {"change_in_formation_energy_meV": [-12, 0, 11], "mean_distance_from_Ta_to_its_7_nearest_O_Å": [2.117, 2.119, 2.122]}, "(+1/0)_above_the_valence_band_eV": [4.662, 4.617, 4.571]}}, "run_times": ["HSE06 relaxation and search for lower states of the perfect supercell, in the DFT code (144 atoms): 37 s on one H200.", "HSE06 relaxation and search for lower states, in the DFT code, 2 runs (144 atoms): 36 to 67 s each on one H100.", "HSE06 relaxations and searches for lower states under strain of the perfect supercell, in the DFT code, 2 runs (144 atoms): 54 to 107 s each on one H100.", "HSE06 relaxations and searches for lower states under strain of the perfect supercell, in the DFT code (144 atoms): 51 s on one H200.", "HSE06 relaxations and searches for lower states under strain, in the DFT code, 2 runs (144 atoms): 222 to 377 s each on one H100.", "DD-r²SCAN relaxation and search for lower states of the perfect supercell, in the DFT code (144 atoms): 49 s on one H200.", "DD-r²SCAN relaxation and search for lower states, in the DFT code, 2 runs (144 atoms): 59 to 62 s each on one H100.", "r²SCAN relaxation and search for lower states of the perfect supercell, in the DFT code (144 atoms): 147 s on 8 vCPUs (AMD EPYC).", "r²SCAN relaxation and search for lower states, in the DFT code, 2 runs (144 atoms): 343 to 516 s each on 8 vCPUs (Intel Xeon)."]}